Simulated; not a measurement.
{"material": "F-43m AlP(110) on Pnnm OsAs₂(010)", "family": "junctions of semiconductors and insulators", "design": {"substrate": "OsAs2", "film": "AlP", "fit": 1}, "method": "One abrupt interface between two stoichiometric slabs in vacuum, at 0 K, with the film strained to the substrate. Indices are on the axes of each space group's standard setting. Each crystal was relaxed beforehand in r²SCAN+rVV10 in VASP. The learned potential PET-MAD ranked its faces and endings, and with D3 chose the arrangement, and but for magnetic metals and some other magnets set the film's thinning and inner displacements and each slab's far face, which DFT holds as they are. r²SCAN+rVV10 in our DFT code (PAW, 480 eV, dipole correction) relaxed up to 6 Å on each side of the interface, and the same atoms of each slab alone, for up to three pairs of endings. The values are those of the pair with the highest work of separation less the cost of its two cuts, which is the potential's less what the bare slabs gain in DFT. Band edges are those of the unstrained bulk crystals in HSE06, plus any spin–orbit shift from r²SCAN in VASP, lined up by the atoms' potentials in each slab's middle, and followed to the interface along any field there.", "check_against_measurements": {"summary": "The valence offsets were compared with published measurements on 103 pairs, whatever face was measured, and the conduction offsets on 40, many of them derived from measured gaps. They were 0.91 and 0.93 eV off (root mean square). Half of the valence offsets were within 0.38 eV, but 19 missed by over 1 eV, and the worst by 3.9 eV. Sorted afterwards, those with a face that is said to be made neutral by a partly filled plane, or with a warning of a field, did no better than predicting no change, and those with a gap of over 6 eV were about 1.2 eV off. The work and the dipole are unchecked. About a fifth of the library was added after this comparison: most of its magnets, ordered alloys and semimetals, every crystal of over 24 atoms, and those with Pr, Nd or a noble gas.", "properties": {"valence offset": {"bar": "missed, with a mean error in a change of 0.92 eV, against a bar of 0.35 and 1.76 for predicting no change", "least_change_taken_as_resolved": "0.95 eV"}, "conduction offset": {"bar": "missed, with a mean error in a change of 0.70 eV, against a bar of 0.35 and 1.42 for predicting no change", "least_change_taken_as_resolved": "0.95 eV"}}}, "known_limit": "Our DFT code often warns that a k-mesh, which is shifted off Γ, lacks the crystal's symmetry. For 107 bulk crystals with that warning, the HSE06 gaps were within 0.1 eV of VASP's. Its effect on the slabs is untested.", "warnings": ["Nothing tests how far the two crystals would react in time, or whether this interface could be grown. Other faces, endings or oxygen contents can give very different values."], "substrate": {"formula": "OsAs2", "space_group": "Pnnm", "lattice_lengths_A": [5.411, 6.197, 3.027], "face": "(010)", "cells_in_the_ending": 1, "outer_planes_before_relaxing": "As, Os at 0.8 Å, As at 1.7 Å", "on_the_relaxed_bare_face": "each element's outermost atom lies at a depth of 0.0 Å for As and 1.0 Å for Os", "hse06_gap_eV": 1.25, "r2scan_rvv10_gap_without_spin_orbit_coupling_eV": 0.81, "spin_orbit_coupling_included": true, "bare_ionisation_energy_eV": 5.85, "bare_electron_affinity_eV": 4.6}, "film": {"formula": "AlP", "space_group": "F-43m", "lattice_lengths_A": [5.464, 5.464, 5.464], "face": "(110)", "cells_in_the_ending": 1, "outer_planes_before_relaxing": "AlP, AlP at 1.9 Å", "on_the_relaxed_bare_face": "each element's outermost atom lies at a depth of 0.0 Å for P and 0.6 Å for Al", "note": "The lattice lengths are the unstrained crystal's, and the bare levels the strained film's.", "hse06_gap_eV": 2.27, "r2scan_rvv10_gap_without_spin_orbit_coupling_eV": 1.86, "spin_orbit_coupling_included": false, "bare_ionisation_energy_eV": 6.2, "bare_electron_affinity_eV": 3.93}, "fit": "4 cells of AlP(110) on 5 of OsAs₂(010), with [001] along [100], in 81.9 Å² and 200 atoms; the film is strained by −1.0% and −2.1% in the plane and +0.9% along its normal", "values": {"valence_offset_eV": -0.16, "conduction_offset_eV": 0.85, "work_of_separation_J_per_m2": 1.89, "shortest_distance_across_A": 2.47, "interface_dipole_eV": 0.18, "alignment": "straddling (type I), with the lower conduction edge in OsAs₂ and the higher valence edge in OsAs₂"}, "standard_errors": {}, "definitions": {"valence_offset_eV": "The film's valence edge less the substrate's.", "conduction_offset_eV": "The film's conduction edge less the substrate's.", "work_of_separation_J_per_m2": "The energy to part the interface into two relaxed slabs, with the film still strained.", "shortest_distance_across_A": "The shortest distance between an atom of the substrate and one of the film.", "interface_dipole_eV": "How far joining raises the film's levels against the substrate's, from where a common vacuum level puts them."}, "search": ["the learned potential PET-MAD, with D3's dispersion, relaxed 32 placings, and has a work of separation of 2.04 J/m² for this one", "OsAs₂ ends, before relaxing and in one cell of its face, in As, Os at 0.8 Å, As at 1.7 Å", "AlP ends, before relaxing and in one cell of its face, in AlP, AlP at 1.9 Å"], "other_endings": [], "bonding": "shortest distance across 2.47 Å (Al–As, the film's atom first); contacts within 1.17 times their covalent radii and 0.7 Å of both atoms' shortest: Al–As 6.1 per nm² at 2.47–2.68 Å, P–Os 4.9 per nm² at 2.49–2.62 Å", "structure": {"cell_A": [[0.0, 5.411, 0.0], [-15.137, 0.0, 0.0], [0.0, 0.0, 56.0]], "symbols": "As Os As As Os As As Os As As Os As As Os As As Os As As Os As As Os As As Os As As Os As As Os As As Os As As Os As As Os As As Os As As Os As As Os As As Os As As Os As As Os As As Os As As Os As As Os As As Os As As Os As As Os As As Os As As Os As As Os As As Os As As Os As As Os As As Os As As Os As As Os As As Os As As Os As As Os As As Os As As Os As Al P Al P Al P Al P Al P Al P Al P Al P Al P Al P Al P Al P Al P Al P Al P Al P Al P Al P Al P Al P Al P Al P Al P Al P Al P Al P Al P Al P Al P Al P Al P Al P Al P Al P Al P Al P Al P Al P Al P Al P", "substrate_atoms": 120, "positions_from_the_learned_potential_A": [[-12.11, 4.47, 6.62], [-10.6, 2.79, 7.64], [-12.11, 0.96, 8.32], [-10.59, 3.62, 9.81], [-12.11, 0.01, 10.62], [-10.59, 1.75, 11.45], [-12.11, 4.49, 12.87], [-10.6, 2.71, 13.7], [-12.11, 0.92, 14.53], [-10.6, 3.63, 15.97], [-12.11, 0.0, 16.8], [-10.6, 1.78, 17.63], [-12.11, 4.49, 19.07], [-10.6, 2.71, 19.9], [-12.11, 0.92, 20.73], [-10.6, 3.63, 22.17], [-12.11, 0.0, 23.0], [-10.6, 1.78, 23.83], [-12.11, 4.45, 25.22], [-10.59, 2.7, 26.06], [-12.11, 0.91, 26.83], [-10.62, 3.64, 28.27], [-12.11, 0.03, 28.99], [-10.74, 1.84, 29.9], [-9.08, 4.47, 6.62], [-7.57, 2.79, 7.64], [-9.08, 0.96, 8.32], [-7.57, 3.62, 9.81], [-9.08, 0.01, 10.62], [-7.57, 1.75, 11.45], [-9.08, 4.49, 12.87], [-7.57, 2.71, 13.7], [-9.08, 0.92, 14.53], [-7.57, 3.63, 15.97], [-9.08, 0.0, 16.8], [-7.57, 1.78, 17.63], [-9.08, 4.49, 19.07], [-7.57, 2.71, 19.9], [-9.08, 0.92, 20.73], [-7.57, 3.63, 22.17], [-9.08, 0.0, 23.0], [-7.57, 1.78, 23.83], [-9.08, 4.49, 25.26], [-7.57, 2.72, 26.11], [-9.07, 0.93, 26.93], [-7.62, 3.68, 28.37], [-9.23, 0.04, 29.21], [-7.72, 1.81, 29.97], [-6.06, 4.47, 6.62], [-4.54, 2.79, 7.64], [-6.05, 0.96, 8.32], [-4.54, 3.62, 9.81], [-6.05, 0.01, 10.62], [-4.54, 1.75, 11.45], [-6.05, 4.49, 12.87], [-4.54, 2.71, 13.7], [-6.05, 0.92, 14.53], [-4.54, 3.63, 15.97], [-6.05, 0.0, 16.8], [-4.54, 1.78, 17.63], [-6.05, 4.49, 19.07], [-4.54, 2.71, 19.9], [-6.05, 0.92, 20.73], [-4.54, 3.63, 22.17], [-6.05, 0.0, 23.0], [-4.54, 1.78, 23.83], [-6.06, 4.5, 25.29], [-4.54, 2.73, 26.13], [-6.06, 0.95, 26.97], [-4.54, 3.69, 28.4], [-6.11, 0.07, 29.29], [-4.54, 1.82, 29.99], [-3.03, 4.47, 6.62], [-1.52, 2.79, 7.64], [-3.03, 0.96, 8.32], [-1.51, 3.62, 9.81], [-3.03, 0.01, 10.62], [-1.51, 1.75, 11.45], [-3.03, 4.49, 12.87], [-1.51, 2.71, 13.7], [-3.03, 0.92, 14.53], [-1.51, 3.63, 15.97], [-3.03, 0.0, 16.8], [-1.51, 1.78, 17.63], [-3.03, 4.49, 19.07], [-1.51, 2.71, 19.9], [-3.03, 0.92, 20.73], [-1.51, 3.63, 22.17], [-3.03, 0.0, 23.0], [-1.51, 1.78, 23.83], [-3.03, 4.5, 25.29], [-1.51, 2.72, 26.11], [-3.02, 0.95, 26.97], [-1.47, 3.68, 28.37], [-2.98, 0.07, 29.29], [-1.37, 1.81, 29.96], [-0.0, 4.47, 6.62], [-13.63, 2.79, 7.64], [-15.14, 0.96, 8.32], [-13.62, 3.62, 9.81], [-15.14, 0.01, 10.62], [-13.62, 1.75, 11.45], [0.0, 4.49, 12.87], [-13.62, 2.71, 13.7], [0.0, 0.92, 14.53], [-13.62, 3.63, 15.97], [0.0, 0.0, 16.8], [-13.62, 1.78, 17.63], [0.0, 4.49, 19.07], [-13.62, 2.71, 19.9], [0.0, 0.92, 20.73], [-13.62, 3.63, 22.17], [0.0, 0.0, 23.0], [-13.62, 1.78, 23.83], [-0.01, 4.49, 25.26], [-13.64, 2.7, 26.06], [-0.01, 0.93, 26.93], [-13.6, 3.64, 28.27], [-15.0, 0.04, 29.21], [-13.49, 1.84, 29.9], [-10.23, 0.93, 48.75], [-8.34, 2.06, 49.38], [-8.34, 3.22, 47.33], [-10.23, 4.6, 47.22], [-10.23, 0.54, 45.27], [-8.34, 1.92, 45.32], [-8.34, 3.23, 43.35], [-10.23, 4.61, 43.35], [-10.23, 0.52, 41.4], [-8.34, 1.9, 41.4], [-8.34, 3.23, 39.46], [-10.23, 4.61, 39.46], [-10.23, 0.52, 37.51], [-8.34, 1.9, 37.51], [-8.36, 3.26, 35.6], [-10.24, 4.64, 35.51], [-10.2, 0.54, 33.5], [-8.31, 1.88, 33.71], [-8.2, 3.29, 31.88], [-10.06, 4.65, 31.51], [-14.02, 0.93, 48.75], [-12.12, 2.06, 49.38], [-12.12, 3.22, 47.33], [-14.01, 4.6, 47.22], [-14.01, 0.54, 45.27], [-12.12, 1.92, 45.32], [-12.12, 3.23, 43.35], [-14.01, 4.61, 43.35], [-14.01, 0.52, 41.4], [-12.12, 1.9, 41.4], [-12.12, 3.23, 39.46], [-14.01, 4.61, 39.46], [-14.01, 0.52, 37.51], [-12.12, 1.9, 37.51], [-12.12, 3.23, 35.54], [-13.99, 4.64, 35.51], [-14.03, 0.54, 33.5], [-12.12, 1.92, 33.55], [-12.12, 3.31, 31.63], [-14.17, 4.64, 31.51], [-2.66, 0.93, 48.75], [-0.77, 2.06, 49.38], [-0.77, 3.22, 47.33], [-2.66, 4.6, 47.22], [-2.66, 0.54, 45.27], [-0.77, 1.92, 45.32], [-0.77, 3.23, 43.35], [-2.66, 4.61, 43.35], [-2.66, 0.52, 41.4], [-0.77, 1.9, 41.4], [-0.77, 3.23, 39.46], [-2.66, 4.61, 39.46], [-2.66, 0.52, 37.51], [-0.77, 1.9, 37.51], [-0.74, 3.26, 35.6], [-2.65, 4.61, 35.56], [-2.67, 0.52, 33.61], [-0.78, 1.88, 33.72], [-0.89, 3.29, 31.88], [-2.75, 4.66, 31.62], [-6.45, 0.93, 48.75], [-4.56, 2.06, 49.38], [-4.55, 3.22, 47.33], [-6.45, 4.6, 47.22], [-6.44, 0.54, 45.27], [-4.55, 1.92, 45.32], [-4.55, 3.23, 43.35], [-6.44, 4.61, 43.35], [-6.44, 0.52, 41.4], [-4.55, 1.9, 41.4], [-4.55, 3.23, 39.46], [-6.44, 4.61, 39.46], [-6.44, 0.52, 37.51], [-4.55, 1.9, 37.51], [-4.55, 3.26, 35.63], [-6.45, 4.61, 35.56], [-6.42, 0.52, 33.61], [-4.55, 1.87, 33.78], [-4.55, 3.26, 31.96], [-6.35, 4.66, 31.62]], "relaxed_positions_A": [[-12.11, 4.47, 6.62], [-10.6, 2.79, 7.64], [-12.11, 0.96, 8.32], [-10.59, 3.62, 9.81], [-12.11, 0.01, 10.62], [-10.59, 1.75, 11.45], [-12.11, 4.49, 12.87], [-10.6, 2.71, 13.7], [-12.11, 0.92, 14.53], [-10.6, 3.63, 15.97], [-12.11, 0.0, 16.8], [-10.6, 1.78, 17.63], [-12.11, 4.49, 19.07], [-10.6, 2.71, 19.9], [-12.11, 0.92, 20.73], [-10.6, 3.63, 22.17], [-12.11, 0.0, 23.0], [-10.6, 1.78, 23.83], [-12.11, 4.45, 25.23], [-10.58, 2.69, 26.07], [-12.11, 0.89, 26.85], [-10.61, 3.61, 28.3], [-12.11, 0.01, 29.01], [-10.72, 1.8, 29.95], [-9.08, 4.47, 6.62], [-7.57, 2.79, 7.64], [-9.08, 0.96, 8.32], [-7.57, 3.62, 9.81], [-9.08, 0.01, 10.62], [-7.57, 1.75, 11.45], [-9.08, 4.49, 12.87], [-7.57, 2.71, 13.7], [-9.08, 0.92, 14.53], [-7.57, 3.63, 15.97], [-9.08, 0.0, 16.8], [-7.57, 1.78, 17.63], [-9.08, 4.49, 19.07], [-7.57, 2.71, 19.9], [-9.08, 0.92, 20.73], [-7.57, 3.63, 22.17], [-9.08, 0.0, 23.0], [-7.57, 1.78, 23.83], [-9.08, 4.49, 25.26], [-7.56, 2.72, 26.1], [-9.07, 0.92, 26.93], [-7.62, 3.67, 28.37], [-9.21, 0.04, 29.18], [-7.7, 1.81, 29.97], [-6.06, 4.47, 6.62], [-4.54, 2.79, 7.64], [-6.05, 0.96, 8.32], [-4.54, 3.62, 9.81], [-6.05, 0.01, 10.62], [-4.54, 1.75, 11.45], [-6.05, 4.49, 12.87], [-4.54, 2.71, 13.7], [-6.05, 0.92, 14.53], [-4.54, 3.63, 15.97], [-6.05, 0.0, 16.8], [-4.54, 1.78, 17.63], [-6.05, 4.49, 19.07], [-4.54, 2.71, 19.9], [-6.05, 0.92, 20.73], [-4.54, 3.63, 22.17], [-6.05, 0.0, 23.0], [-4.54, 1.78, 23.83], [-6.05, 4.5, 25.29], [-4.54, 2.73, 26.12], [-6.06, 0.94, 26.97], [-4.54, 3.69, 28.4], [-6.12, 0.07, 29.27], [-4.54, 1.82, 30.0], [-3.03, 4.47, 6.62], [-1.52, 2.79, 7.64], [-3.03, 0.96, 8.32], [-1.51, 3.62, 9.81], [-3.03, 0.01, 10.62], [-1.51, 1.75, 11.45], [-3.03, 4.49, 12.87], [-1.51, 2.71, 13.7], [-3.03, 0.92, 14.53], [-1.51, 3.63, 15.97], [-3.03, 0.0, 16.8], [-1.51, 1.78, 17.63], [-3.03, 4.49, 19.07], [-1.51, 2.71, 19.9], [-3.03, 0.92, 20.73], [-1.51, 3.63, 22.17], [-3.03, 0.0, 23.0], [-1.51, 1.78, 23.83], [-3.03, 4.5, 25.29], [-1.52, 2.72, 26.1], [-3.03, 0.94, 26.97], [-1.47, 3.67, 28.37], [-2.97, 0.07, 29.27], [-1.38, 1.81, 29.97], [-0.0, 4.47, 6.62], [-13.63, 2.79, 7.64], [-15.14, 0.96, 8.32], [-13.62, 3.62, 9.81], [-15.14, 0.01, 10.62], [-13.62, 1.75, 11.45], [0.0, 4.49, 12.87], [-13.62, 2.71, 13.7], [0.0, 0.92, 14.53], [-13.62, 3.63, 15.97], [0.0, 0.0, 16.8], [-13.62, 1.78, 17.63], [0.0, 4.49, 19.07], [-13.62, 2.71, 19.9], [0.0, 0.92, 20.73], [-13.62, 3.63, 22.17], [0.0, 0.0, 23.0], [-13.62, 1.78, 23.83], [-0.01, 4.49, 25.26], [-13.64, 2.69, 26.07], [-0.01, 0.92, 26.93], [-13.61, 3.61, 28.3], [-15.01, 0.04, 29.18], [-13.5, 1.8, 29.95], [-10.23, 0.95, 48.8], [-8.34, 2.07, 49.43], [-8.33, 3.24, 47.37], [-10.23, 4.62, 47.27], [-10.22, 0.56, 45.32], [-8.33, 1.94, 45.36], [-8.33, 3.25, 43.4], [-10.22, 4.62, 43.4], [-10.22, 0.54, 41.45], [-8.33, 1.92, 41.45], [-8.33, 3.25, 39.5], [-10.22, 4.62, 39.5], [-10.22, 0.54, 37.55], [-8.33, 1.92, 37.55], [-8.36, 3.27, 35.63], [-10.24, 4.66, 35.54], [-10.21, 0.55, 33.52], [-8.31, 1.9, 33.74], [-8.2, 3.3, 31.9], [-10.08, 4.66, 31.52], [-14.01, 0.95, 48.8], [-12.12, 2.07, 49.43], [-12.12, 3.24, 47.37], [-14.01, 4.62, 47.27], [-14.01, 0.56, 45.32], [-12.12, 1.94, 45.36], [-12.12, 3.25, 43.4], [-14.01, 4.62, 43.4], [-14.01, 0.54, 41.45], [-12.12, 1.92, 41.45], [-12.12, 3.25, 39.5], [-14.01, 4.62, 39.5], [-14.01, 0.54, 37.55], [-12.12, 1.92, 37.55], [-12.12, 3.24, 35.58], [-13.99, 4.66, 35.54], [-14.03, 0.55, 33.52], [-12.12, 1.95, 33.59], [-12.12, 3.31, 31.67], [-14.15, 4.66, 31.52], [-2.66, 0.95, 48.8], [-0.77, 2.07, 49.43], [-0.77, 3.24, 47.37], [-2.66, 4.62, 47.27], [-2.66, 0.56, 45.32], [-0.76, 1.94, 45.36], [-0.76, 3.25, 43.4], [-2.66, 4.62, 43.4], [-2.66, 0.54, 41.45], [-0.76, 1.92, 41.45], [-0.76, 3.25, 39.5], [-2.66, 4.62, 39.5], [-2.66, 0.54, 37.55], [-0.76, 1.92, 37.55], [-0.74, 3.27, 35.64], [-2.65, 4.62, 35.6], [-2.67, 0.52, 33.62], [-0.79, 1.89, 33.74], [-0.9, 3.3, 31.9], [-2.75, 4.67, 31.62], [-6.44, 0.95, 48.8], [-4.55, 2.07, 49.43], [-4.55, 3.24, 47.37], [-6.44, 4.62, 47.27], [-6.44, 0.56, 45.32], [-4.55, 1.94, 45.36], [-4.55, 3.25, 43.4], [-6.44, 4.62, 43.4], [-6.44, 0.54, 41.45], [-4.55, 1.92, 41.45], [-4.55, 3.25, 39.5], [-6.44, 4.62, 39.5], [-6.44, 0.54, 37.55], [-4.55, 1.92, 37.55], [-4.55, 3.28, 35.67], [-6.45, 4.62, 35.6], [-6.43, 0.52, 33.62], [-4.55, 1.88, 33.81], [-4.55, 3.27, 31.99], [-6.35, 4.67, 31.62]], "largest_force_eV_per_A": 0.067}, "run_times": ["structure search with the learned potential PET-MAD and D3 (200 atoms): 233 s on 16 vCPUs (AMD EPYC).", "r²SCAN+rVV10 potentials and edges of a bulk crystal in our DFT code, 2 runs (2 to 6 atoms): 11 to 12 s each on 16 vCPUs (AMD EPYC, Intel Xeon).", "HSE06 band edges of a bulk crystal in our DFT code, 2 runs (2 to 6 atoms): 4 to 9 s each on 16 vCPUs (AMD EPYC).", "r²SCAN+rVV10 relaxation of a slab in our DFT code, 3 runs (80 to 200 atoms): 88 to 1,252 s each on 16 vCPUs (Intel Xeon).", "r²SCAN+rVV10 single point of a slab in our DFT code, 3 runs (80 to 200 atoms): 34 to 418 s each on 16 vCPUs (AMD EPYC, Intel Xeon)."]}